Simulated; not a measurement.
{"material": "Pna2₁ LiB₃O₅(210) on Pna2₁ ZnGeN₂(010)", "family": "junctions of semiconductors and insulators", "design": {"substrate": "ZnGeN2", "film": "LiB3O5", "fit": 1}, "method": "One abrupt interface between two stoichiometric slabs in vacuum, at 0 K, with the film strained to the substrate. Indices are on the axes of each space group's standard setting. Each crystal was relaxed beforehand in r²SCAN+rVV10 in VASP. The learned potential PET-MAD ranked its faces and endings, and with D3 chose the arrangement, and but for magnetic metals and some other magnets set the film's thinning and inner displacements and each slab's far face, which DFT holds as they are. r²SCAN+rVV10 in our DFT code (PAW, 480 eV, dipole correction) relaxed up to 6 Å on each side of the interface, and the same atoms of each slab alone, for up to three pairs of endings. The values are those of the pair with the highest work of separation less the cost of its two cuts, which is the potential's less what the bare slabs gain in DFT. Band edges are those of the unstrained bulk crystals in HSE06, plus any spin–orbit shift from r²SCAN in VASP, lined up by the atoms' potentials in each slab's middle, and followed to the interface along any field there.", "check_against_measurements": {"summary": "The valence offsets were compared with published measurements on 103 pairs, whatever face was measured, and the conduction offsets on 40, many of them derived from measured gaps. They were 0.91 and 0.93 eV off (root mean square). Half of the valence offsets were within 0.38 eV, but 19 missed by over 1 eV, and the worst by 3.9 eV. Sorted afterwards, those with a face that is said to be made neutral by a partly filled plane, or with a warning of a field, did no better than predicting no change, and those with a gap of over 6 eV were about 1.2 eV off. The work and the dipole are unchecked. About a fifth of the library was added after this comparison: most of its magnets, ordered alloys and semimetals, every crystal of over 24 atoms, and those with Pr, Nd or a noble gas.", "properties": {"valence offset": {"bar": "missed, with a mean error in a change of 0.92 eV, against a bar of 0.35 and 1.76 for predicting no change", "least_change_taken_as_resolved": "0.95 eV"}, "conduction offset": {"bar": "missed, with a mean error in a change of 0.70 eV, against a bar of 0.35 and 1.42 for predicting no change", "least_change_taken_as_resolved": "0.95 eV"}}}, "warnings": ["Only those faces of LiB₃O₅ that have small cells were tried, so it may have one of lower energy.", "Nothing tests how far the two crystals would react in time, or whether this interface could be grown. Other faces, endings or oxygen contents can give very different values."], "caution": "Some of these results are doubtful; see the notes after them.", "substrate": {"formula": "ZnGeN2", "space_group": "Pna2_1", "lattice_lengths_A": [5.439, 6.42, 5.182], "face": "(010)", "cells_in_the_ending": 1, "outer_planes_before_relaxing": "ZnGeN₂, ZnGeN₂ at 1.7 Å", "on_the_relaxed_bare_face": "each element's outermost atom lies at a depth of 0.0 Å for N, 0.3 Å for Zn and 0.4 Å for Ge", "hse06_gap_eV": 3.26, "r2scan_rvv10_gap_without_spin_orbit_coupling_eV": 2.27, "spin_orbit_coupling_included": true, "bare_ionisation_energy_eV": 6.96, "bare_electron_affinity_eV": 3.7}, "film": {"formula": "LiB3O5", "space_group": "Pna2_1", "lattice_lengths_A": [8.302, 7.328, 5.168], "face": "(210)", "cells_in_the_ending": 1, "outer_planes_before_relaxing": "BO, LiO₂ at 0.4 Å, BO at 0.8 Å, LiBO₃ at 1.2 Å (the cut goes through a plane of LiB₂O₄, and leaves it partly filled, with BO)", "on_the_relaxed_bare_face": "each element's outermost atom lies at a depth of 0.0 Å for O, 0.4 Å for B and 0.7 Å for Li", "note": "The lattice lengths are the unstrained crystal's, and the bare levels the strained film's.", "hse06_gap_eV": 8.42, "r2scan_rvv10_gap_without_spin_orbit_coupling_eV": 7.15, "spin_orbit_coupling_included": false, "bare_ionisation_energy_eV": 9.15, "bare_electron_affinity_eV": 0.73}, "fit": "1 cell of LiB₃O₅(210) on 3 of ZnGeN₂(010), with [001] along [001], in 84.6 Å² and 324 atoms; the film is strained by +0.3% and −3.1% in the plane and +1.2% along its normal", "values": {"valence_offset_eV": -1.89, "conduction_offset_eV": 3.27, "work_of_separation_J_per_m2": 1.05, "shortest_distance_across_A": 1.42, "interface_dipole_eV": 0.29, "alignment": "straddling (type I), with the lower conduction edge in ZnGeN₂ and the higher valence edge in ZnGeN₂"}, "standard_errors": {}, "definitions": {"valence_offset_eV": "The film's valence edge less the substrate's.", "conduction_offset_eV": "The film's conduction edge less the substrate's.", "work_of_separation_J_per_m2": "The energy to part the interface into two relaxed slabs, with the film still strained.", "shortest_distance_across_A": "The shortest distance between an atom of the substrate and one of the film.", "interface_dipole_eV": "How far joining raises the film's levels against the substrate's, from where a common vacuum level puts them."}, "search": ["the learned potential PET-MAD, with D3's dispersion, relaxed 64 placings of 2 pairs of endings, and has a work of separation of 0.95 J/m² for this one", "ZnGeN₂ ends, before relaxing and in one cell of its face, in ZnGeN₂, ZnGeN₂ at 1.7 Å", "LiB₃O₅ ends, before relaxing and in one cell of its face, in BO, LiO₂ at 0.4 Å, BO at 0.8 Å, LiBO₃ at 1.2 Å (the cut goes through a plane of LiB₂O₄, and leaves it partly filled, with BO)"], "other_endings": ["in the same DFT with ZnGeN₂ ending in another arrangement of the same planes, which ranks 0.11 J/m² behind: valence offset −2.60 eV, conduction offset +2.56 eV, dipole −0.37 eV and work of separation 0.99 J/m², with a bare ionisation energy of 6.92 eV for ZnGeN₂ and B–N nearest across (its joined cell's furthest atom, of Li, moved 1.27 Å; less sure, for a rearranged joined cell and a rearranged bare slab)"], "bonding": "shortest distance across 1.42 Å (B–N, the film's atom first); contacts within 1.17 times their covalent radii and 0.7 Å of both atoms' shortest: B–N 2.4 per nm² at 1.42–1.59 Å, O–Ge 2.4 per nm² at 1.81–1.86 Å, Li–N 1.2 per nm² at 1.98 Å, O–Zn 2.4 per nm² at 2.03–2.18 Å", "structure": {"cell_A": [[5.182, 0.0, 0.0], [0.0, 16.318, 0.0], [0.0, 0.0, 51.2]], "symbols": "N Ge Zn N N Zn Ge N N Ge Zn N N Zn Ge N N Ge Zn N N Zn Ge N N Ge Zn N N Zn Ge N N Ge Zn N N Zn Ge N N Ge Zn N N Zn Ge N N Ge Zn N N Zn Ge N N Ge Zn N N Zn Ge N N Ge Zn N N Zn Ge N N Ge Zn N N Zn Ge N N Ge Zn N N Zn Ge N N Ge Zn N N Zn Ge N N Ge Zn N N Zn Ge N N Ge Zn N N Zn Ge N N Ge Zn N N Zn Ge N N Ge Zn N N Zn Ge N N Ge Zn N N Zn Ge N N Ge Zn N N Zn Ge N O B O Li O O B Li O O O B B O O O B B B B O O O B B O O O Li B O O Li O B O O B O Li O O B Li O O O B B O O O B B B B O O O B B O O O Li B O O Li O B O O B O Li O O B Li O O O B B O O O B B B B O O O B B O O O Li B O O Li O B O O B O Li O O B Li O O O B B O O O B B B B O O O B B O O O Li B O O Li O B O O B O Li O O B Li O O O B B O O O B B B B O O O B B O O O Li B O O Li O B O", "substrate_atoms": 144, "positions_from_the_learned_potential_A": [[3.16, 2.27, 6.9], [2.5, 0.71, 7.34], [5.03, 2.15, 7.2], [0.75, 0.41, 7.18], [3.33, 5.06, 8.55], [2.58, 3.21, 8.59], [0.01, 5.02, 8.65], [0.55, 3.25, 8.75], [0.55, 0.53, 10.17], [5.17, 2.31, 10.27], [2.59, 0.46, 10.31], [3.31, 2.37, 10.35], [0.73, 3.08, 11.78], [0.0, 4.99, 11.86], [2.59, 3.14, 11.87], [3.15, 4.91, 11.97], [3.15, 2.19, 13.38], [2.59, 0.42, 13.47], [0.0, 2.27, 13.48], [0.73, 0.36, 13.57], [3.32, 5.08, 14.99], [2.6, 3.17, 15.07], [5.18, 5.02, 15.08], [0.56, 3.25, 15.18], [0.56, 0.53, 16.59], [5.18, 2.3, 16.68], [2.6, 0.45, 16.69], [3.32, 2.36, 16.78], [0.73, 3.08, 18.2], [0.0, 4.99, 18.28], [2.59, 3.14, 18.29], [3.15, 4.91, 18.39], [3.15, 2.19, 19.8], [2.6, 0.42, 19.91], [0.01, 2.29, 19.91], [0.74, 0.39, 19.99], [3.32, 5.07, 21.44], [2.61, 3.17, 21.48], [0.01, 5.03, 21.55], [0.57, 3.25, 21.64], [0.59, 0.55, 23.06], [0.05, 2.33, 23.18], [2.62, 0.43, 23.24], [3.36, 2.33, 23.31], [0.79, 3.18, 24.65], [0.02, 5.12, 24.83], [2.56, 3.48, 24.48], [3.22, 5.03, 24.94], [3.16, 7.71, 6.9], [2.5, 6.15, 7.34], [5.03, 7.59, 7.2], [0.75, 5.84, 7.18], [3.33, 10.5, 8.55], [2.58, 8.65, 8.59], [0.01, 10.46, 8.65], [0.55, 8.69, 8.75], [0.55, 5.97, 10.17], [5.17, 7.75, 10.27], [2.59, 5.9, 10.31], [3.31, 7.81, 10.35], [0.73, 8.52, 11.78], [0.0, 10.43, 11.86], [2.59, 8.58, 11.87], [3.15, 10.35, 11.97], [3.15, 7.63, 13.38], [2.59, 5.86, 13.47], [0.0, 7.71, 13.48], [0.73, 5.8, 13.57], [3.32, 10.52, 14.99], [2.6, 8.61, 15.07], [5.18, 10.46, 15.08], [0.56, 8.69, 15.18], [0.56, 5.97, 16.59], [5.18, 7.74, 16.68], [2.6, 5.89, 16.69], [3.32, 7.8, 16.78], [0.73, 8.52, 18.2], [0.0, 10.43, 18.28], [2.59, 8.58, 18.29], [3.15, 10.35, 18.39], [3.15, 7.63, 19.8], [2.59, 5.85, 19.91], [5.18, 7.68, 19.87], [0.73, 5.77, 20.01], [3.32, 10.49, 21.33], [2.57, 8.6, 21.49], [5.17, 10.45, 21.41], [0.53, 8.67, 21.52], [0.55, 6.0, 23.05], [5.14, 7.78, 23.08], [2.59, 5.95, 23.19], [3.28, 7.78, 23.23], [0.67, 8.68, 24.45], [5.0, 10.4, 24.38], [2.48, 8.86, 24.55], [3.16, 10.48, 24.66], [3.16, 13.15, 6.9], [2.5, 11.59, 7.34], [5.03, 13.03, 7.2], [0.75, 11.28, 7.18], [3.33, 15.94, 8.55], [2.58, 14.09, 8.59], [0.01, 15.9, 8.65], [0.55, 14.13, 8.75], [0.55, 11.41, 10.17], [5.17, 13.19, 10.27], [2.59, 11.34, 10.31], [3.31, 13.25, 10.35], [0.73, 13.96, 11.78], [0.0, 15.86, 11.86], [2.59, 14.02, 11.87], [3.15, 15.79, 11.97], [3.15, 13.07, 13.38], [2.59, 11.3, 13.47], [0.0, 13.15, 13.48], [0.73, 11.24, 13.57], [3.32, 15.96, 14.99], [2.6, 14.05, 15.07], [5.18, 15.9, 15.08], [0.56, 14.13, 15.18], [0.56, 11.41, 16.59], [5.18, 13.18, 16.68], [2.6, 11.33, 16.69], [3.32, 13.24, 16.78], [0.73, 13.96, 18.2], [0.0, 15.86, 18.28], [2.59, 14.02, 18.29], [3.15, 15.79, 18.39], [3.15, 13.07, 19.8], [2.58, 11.3, 19.87], [5.18, 13.15, 19.88], [0.73, 11.26, 19.93], [3.33, 16.0, 21.45], [2.59, 14.08, 21.45], [0.01, 15.93, 21.51], [0.56, 14.17, 21.52], [0.58, 11.44, 22.86], [0.02, 13.18, 23.01], [2.58, 11.32, 23.03], [3.35, 13.21, 23.09], [0.75, 13.93, 24.49], [0.05, 15.71, 24.61], [2.54, 13.86, 24.55], [3.28, 15.6, 24.87], [4.53, 14.38, 44.3], [5.01, 7.6, 43.86], [4.39, 6.45, 44.2], [2.21, 2.55, 43.13], [4.33, 8.81, 43.98], [3.75, 12.21, 43.61], [3.65, 13.63, 43.78], [0.66, 15.41, 43.55], [2.83, 0.67, 43.07], [2.61, 5.14, 43.33], [1.03, 7.59, 43.2], [2.95, 11.52, 42.79], [3.57, 6.07, 43.15], [2.43, 14.13, 43.15], [4.15, 2.57, 42.78], [0.58, 4.24, 42.74], [4.37, 9.54, 42.84], [3.99, 1.2, 42.74], [1.57, 13.37, 42.42], [1.58, 5.06, 42.41], [3.3, 10.25, 42.38], [1.77, 12.0, 42.27], [5.09, 0.42, 42.26], [1.12, 8.36, 42.06], [5.1, 3.25, 41.94], [3.69, 6.76, 41.97], [0.26, 9.46, 41.96], [0.57, 13.99, 41.8], [2.97, 15.59, 41.8], [0.86, 1.0, 41.42], [0.98, 2.36, 41.43], [1.62, 5.71, 41.2], [0.47, 11.17, 40.97], [1.93, 8.09, 41.04], [2.62, 6.74, 40.97], [4.38, 3.85, 40.77], [1.62, 0.26, 40.56], [5.13, 13.82, 40.52], [4.34, 12.55, 40.5], [2.95, 9.56, 40.36], [4.16, 14.9, 40.29], [3.46, 1.74, 40.12], [3.52, 3.09, 40.05], [0.3, 5.1, 39.8], [3.18, 6.57, 39.63], [2.6, 11.29, 39.58], [0.97, 13.69, 39.48], [2.42, 0.91, 39.51], [3.55, 12.32, 39.42], [2.64, 3.75, 39.18], [4.13, 8.71, 39.13], [0.49, 10.49, 39.12], [4.14, 15.51, 39.09], [4.16, 7.36, 39.11], [1.57, 3.05, 38.65], [1.55, 11.22, 38.67], [3.08, 16.24, 38.64], [1.54, 1.7, 38.64], [0.06, 6.66, 38.6], [0.95, 14.41, 38.35], [5.08, 9.46, 38.29], [3.6, 12.98, 38.25], [0.01, 15.43, 38.19], [0.55, 3.83, 38.2], [2.84, 5.31, 38.01], [0.95, 7.31, 37.74], [0.97, 8.65, 37.72], [1.6, 11.8, 37.45], [0.23, 0.88, 37.4], [1.76, 14.16, 37.28], [2.54, 12.91, 37.23], [4.33, 10.06, 37.15], [1.74, 6.53, 36.95], [5.13, 3.68, 36.88], [4.34, 2.43, 36.83], [2.82, 15.71, 36.71], [4.19, 4.79, 36.66], [3.57, 7.94, 36.39], [3.54, 9.28, 36.37], [0.25, 11.28, 36.1], [3.14, 12.76, 35.91], [2.61, 1.16, 35.92], [1.0, 3.6, 35.86], [2.48, 7.13, 35.83], [3.54, 2.17, 35.76], [2.65, 9.93, 35.51], [4.13, 14.88, 35.47], [0.49, 0.35, 35.46], [4.14, 5.37, 35.44], [4.16, 13.54, 35.46], [1.57, 9.23, 35.0], [1.55, 1.08, 35.02], [3.08, 6.1, 34.99], [1.54, 7.88, 34.98], [0.06, 12.84, 34.94], [0.95, 4.27, 34.69], [5.08, 15.64, 34.63], [3.6, 2.84, 34.59], [0.01, 5.29, 34.54], [0.55, 10.01, 34.54], [2.84, 11.49, 34.36], [0.95, 13.49, 34.08], [0.97, 14.83, 34.07], [1.6, 1.66, 33.79], [0.23, 7.06, 33.75], [1.76, 4.02, 33.62], [2.54, 2.77, 33.57], [4.33, 16.23, 33.5], [1.74, 12.7, 33.3], [5.13, 9.85, 33.22], [4.34, 8.6, 33.18], [2.82, 5.57, 33.05], [4.19, 10.97, 33.0], [3.57, 14.11, 32.73], [3.54, 15.45, 32.71], [0.25, 1.14, 32.44], [3.14, 2.62, 32.26], [2.61, 7.33, 32.26], [1.0, 9.78, 32.2], [2.48, 13.31, 32.17], [3.54, 8.35, 32.1], [2.65, 16.1, 31.85], [4.13, 4.74, 31.82], [0.49, 6.53, 31.81], [4.14, 11.55, 31.78], [4.16, 3.39, 31.8], [1.57, 15.4, 31.37], [1.56, 7.26, 31.36], [3.08, 12.27, 31.33], [1.56, 14.05, 31.3], [0.05, 2.7, 31.29], [0.96, 10.45, 31.03], [5.02, 5.51, 30.94], [3.58, 9.08, 30.99], [0.0, 11.47, 30.85], [0.51, 16.16, 30.96], [2.83, 1.37, 30.76], [0.91, 3.35, 30.42], [0.89, 4.7, 30.33], [1.64, 7.84, 30.15], [0.44, 13.24, 29.99], [1.77, 10.21, 29.94], [2.59, 8.95, 29.94], [4.23, 6.12, 29.8], [1.72, 2.54, 29.68], [5.13, 16.02, 29.64], [4.4, 14.73, 29.47], [3.17, 11.6, 29.48], [4.18, 0.79, 29.42], [3.49, 3.99, 29.06], [3.39, 5.34, 29.03], [0.61, 6.97, 28.75], [3.29, 8.77, 28.7], [2.83, 13.37, 28.45], [1.04, 15.97, 28.66], [2.44, 3.12, 28.53], [3.58, 14.53, 28.41], [2.47, 5.92, 28.12], [4.54, 10.67, 28.08], [0.9, 12.43, 27.67], [4.1, 1.37, 28.2], [4.37, 9.28, 28.12], [1.48, 5.13, 27.43], [2.15, 12.93, 27.3], [3.06, 2.08, 27.74], [1.51, 3.78, 27.64], [0.17, 8.43, 27.58], [0.89, 0.29, 27.5], [0.52, 11.13, 27.49], [3.54, 15.4, 27.34], [5.15, 1.28, 27.3], [0.51, 5.7, 26.71], [3.37, 6.58, 26.48], [1.28, 8.91, 26.84], [1.34, 10.3, 26.79], [2.76, 13.03, 26.14], [0.22, 2.98, 26.54], [1.53, 16.25, 26.34], [2.82, 15.76, 26.21], [2.31, 8.18, 26.33]], "relaxed_positions_A": [[3.16, 2.27, 6.9], [2.5, 0.71, 7.34], [5.03, 2.15, 7.2], [0.75, 0.41, 7.18], [3.33, 5.06, 8.55], [2.58, 3.21, 8.59], [0.01, 5.02, 8.65], [0.55, 3.25, 8.75], [0.55, 0.53, 10.17], [5.17, 2.31, 10.27], [2.59, 0.46, 10.31], [3.31, 2.37, 10.35], [0.73, 3.08, 11.78], [0.0, 4.99, 11.86], [2.59, 3.14, 11.87], [3.15, 4.91, 11.97], [3.15, 2.19, 13.38], [2.59, 0.42, 13.47], [0.0, 2.27, 13.48], [0.73, 0.36, 13.57], [3.32, 5.08, 14.99], [2.6, 3.17, 15.07], [5.18, 5.02, 15.08], [0.56, 3.25, 15.18], [0.56, 0.53, 16.59], [5.18, 2.3, 16.68], [2.6, 0.45, 16.69], [3.32, 2.36, 16.78], [0.73, 3.08, 18.2], [0.0, 4.99, 18.28], [2.59, 3.14, 18.29], [3.15, 4.91, 18.39], [3.15, 2.19, 19.8], [2.59, 0.42, 19.9], [0.01, 2.3, 19.91], [0.73, 0.4, 19.99], [3.32, 5.08, 21.45], [2.6, 3.17, 21.49], [-0.0, 5.04, 21.56], [0.56, 3.26, 21.64], [0.58, 0.55, 23.05], [0.03, 2.33, 23.18], [2.61, 0.43, 23.23], [3.34, 2.32, 23.3], [0.76, 3.17, 24.64], [-0.01, 5.09, 24.84], [2.53, 3.46, 24.5], [3.19, 5.02, 24.95], [3.16, 7.71, 6.9], [2.5, 6.15, 7.34], [5.03, 7.59, 7.2], [0.75, 5.84, 7.18], [3.33, 10.5, 8.55], [2.58, 8.65, 8.59], [0.01, 10.46, 8.65], [0.55, 8.69, 8.75], [0.55, 5.97, 10.17], [5.17, 7.75, 10.27], [2.59, 5.9, 10.31], [3.31, 7.81, 10.35], [0.73, 8.52, 11.78], [0.0, 10.43, 11.86], [2.59, 8.58, 11.87], [3.15, 10.35, 11.97], [3.15, 7.63, 13.38], [2.59, 5.86, 13.47], [0.0, 7.71, 13.48], [0.73, 5.8, 13.57], [3.32, 10.52, 14.99], [2.6, 8.61, 15.07], [5.18, 10.46, 15.08], [0.56, 8.69, 15.18], [0.56, 5.97, 16.59], [5.18, 7.74, 16.68], [2.6, 5.89, 16.69], [3.32, 7.8, 16.78], [0.73, 8.52, 18.2], [0.0, 10.43, 18.28], [2.59, 8.58, 18.29], [3.15, 10.35, 18.39], [3.15, 7.63, 19.8], [2.6, 5.85, 19.91], [5.19, 7.69, 19.9], [0.73, 5.78, 20.02], [3.33, 10.47, 21.33], [2.58, 8.59, 21.5], [5.18, 10.44, 21.43], [0.55, 8.67, 21.61], [0.55, 6.0, 23.08], [5.14, 7.77, 23.14], [2.58, 5.92, 23.21], [3.29, 7.76, 23.25], [0.66, 8.72, 24.53], [5.07, 10.58, 24.42], [2.57, 8.87, 24.56], [3.2, 10.49, 24.66], [3.16, 13.15, 6.9], [2.5, 11.59, 7.34], [5.03, 13.03, 7.2], [0.75, 11.28, 7.18], [3.33, 15.94, 8.55], [2.58, 14.09, 8.59], [0.01, 15.9, 8.65], [0.55, 14.13, 8.75], [0.55, 11.41, 10.17], [5.17, 13.19, 10.27], [2.59, 11.34, 10.31], [3.31, 13.25, 10.35], [0.73, 13.96, 11.78], [0.0, 15.86, 11.86], [2.59, 14.02, 11.87], [3.15, 15.79, 11.97], [3.15, 13.07, 13.38], [2.59, 11.3, 13.47], [0.0, 13.15, 13.48], [0.73, 11.24, 13.57], [3.32, 15.96, 14.99], [2.6, 14.05, 15.07], [5.18, 15.9, 15.08], [0.56, 14.13, 15.18], [0.56, 11.41, 16.59], [5.18, 13.18, 16.68], [2.6, 11.33, 16.69], [3.32, 13.24, 16.78], [0.73, 13.96, 18.2], [0.0, 15.86, 18.28], [2.59, 14.02, 18.29], [3.15, 15.79, 18.39], [3.15, 13.07, 19.8], [2.59, 11.3, 19.87], [5.18, 13.14, 19.87], [0.73, 11.24, 19.94], [3.32, 16.0, 21.44], [2.59, 14.09, 21.45], [0.01, 15.94, 21.49], [0.57, 14.18, 21.5], [0.62, 11.47, 22.84], [0.03, 13.2, 22.99], [2.61, 11.31, 23.02], [3.36, 13.2, 23.07], [0.75, 13.92, 24.48], [0.05, 15.71, 24.59], [2.54, 13.84, 24.54], [3.28, 15.57, 24.85], [4.49, 14.35, 44.21], [4.96, 7.57, 43.77], [4.34, 6.42, 44.11], [2.17, 2.52, 43.04], [4.28, 8.78, 43.88], [3.71, 12.18, 43.52], [3.6, 13.6, 43.69], [0.61, 15.38, 43.45], [2.78, 0.64, 42.98], [2.56, 5.11, 43.23], [0.98, 7.56, 43.11], [2.9, 11.49, 42.7], [3.52, 6.04, 43.06], [2.39, 14.1, 43.06], [4.1, 2.54, 42.69], [0.53, 4.21, 42.65], [4.33, 9.51, 42.75], [3.94, 1.17, 42.65], [1.52, 13.34, 42.33], [1.53, 5.03, 42.32], [3.25, 10.22, 42.28], [1.72, 11.97, 42.18], [5.05, 0.39, 42.17], [1.07, 8.33, 41.97], [5.05, 3.22, 41.85], [3.64, 6.73, 41.87], [0.21, 9.43, 41.86], [0.52, 13.96, 41.71], [2.92, 15.56, 41.71], [0.81, 0.97, 41.32], [0.93, 2.33, 41.34], [1.58, 5.68, 41.11], [0.42, 11.14, 40.88], [1.88, 8.06, 40.95], [2.57, 6.71, 40.88], [4.33, 3.82, 40.68], [1.57, 0.22, 40.47], [5.08, 13.79, 40.43], [4.29, 12.52, 40.41], [2.9, 9.53, 40.27], [4.12, 14.86, 40.2], [3.42, 1.71, 40.03], [3.47, 3.06, 39.96], [0.25, 5.07, 39.71], [3.13, 6.54, 39.54], [2.55, 11.26, 39.49], [0.93, 13.66, 39.39], [2.37, 0.88, 39.42], [3.5, 12.29, 39.32], [2.59, 3.72, 39.09], [4.08, 8.68, 39.04], [0.44, 10.46, 39.03], [4.09, 15.48, 39.0], [4.11, 7.33, 39.02], [1.52, 3.02, 38.56], [1.5, 11.19, 38.58], [3.03, 16.21, 38.55], [1.49, 1.67, 38.54], [0.01, 6.63, 38.5], [0.9, 14.38, 38.26], [5.03, 9.43, 38.2], [3.55, 12.95, 38.16], [-0.03, 15.4, 38.1], [0.5, 3.8, 38.1], [2.79, 5.28, 37.92], [0.9, 7.28, 37.64], [0.93, 8.62, 37.63], [1.55, 11.77, 37.36], [0.18, 0.85, 37.31], [1.71, 14.13, 37.18], [2.49, 12.88, 37.14], [4.29, 10.03, 37.06], [1.69, 6.5, 36.86], [5.08, 3.64, 36.79], [4.3, 2.4, 36.74], [2.77, 15.68, 36.62], [4.14, 4.76, 36.57], [3.52, 7.91, 36.3], [3.49, 9.25, 36.28], [0.2, 11.25, 36.01], [3.09, 12.73, 35.82], [2.56, 1.13, 35.83], [0.95, 3.57, 35.77], [2.44, 7.1, 35.73], [3.5, 2.14, 35.67], [2.6, 9.9, 35.42], [4.08, 14.85, 35.38], [0.44, 0.32, 35.37], [4.09, 5.34, 35.34], [4.11, 13.5, 35.36], [1.52, 9.2, 34.9], [1.5, 1.05, 34.92], [3.03, 6.07, 34.9], [1.49, 7.85, 34.89], [0.01, 12.81, 34.85], [0.9, 4.24, 34.6], [5.03, 15.61, 34.54], [3.55, 2.81, 34.5], [-0.03, 5.26, 34.44], [0.5, 9.97, 34.45], [2.79, 11.45, 34.26], [0.9, 13.46, 33.99], [0.93, 14.8, 33.97], [1.55, 1.63, 33.7], [0.18, 7.03, 33.66], [1.71, 3.99, 33.53], [2.49, 2.74, 33.48], [4.29, 16.2, 33.41], [1.69, 12.67, 33.21], [5.08, 9.82, 33.13], [4.3, 8.57, 33.09], [2.77, 5.53, 32.96], [4.14, 10.94, 32.91], [3.52, 14.08, 32.64], [3.49, 15.42, 32.62], [0.2, 1.11, 32.35], [3.09, 2.59, 32.17], [2.56, 7.3, 32.17], [0.95, 9.75, 32.11], [2.44, 13.28, 32.08], [3.5, 8.32, 32.01], [2.6, 16.07, 31.76], [4.08, 4.71, 31.73], [0.44, 6.5, 31.72], [4.09, 11.52, 31.69], [4.11, 3.36, 31.71], [1.51, 15.36, 31.29], [1.5, 7.23, 31.26], [3.03, 12.24, 31.25], [1.51, 14.02, 31.22], [0.01, 2.66, 31.21], [0.91, 10.41, 30.93], [4.99, 5.48, 30.85], [3.54, 9.04, 30.88], [-0.05, 11.43, 30.75], [0.45, 16.12, 30.89], [2.79, 1.33, 30.67], [0.88, 3.31, 30.35], [0.88, 4.65, 30.28], [1.57, 7.81, 30.05], [0.49, 13.16, 29.8], [1.73, 10.18, 29.85], [2.54, 8.91, 29.83], [4.23, 6.07, 29.71], [1.68, 2.5, 29.61], [5.07, 15.97, 29.58], [4.36, 14.66, 29.43], [3.17, 11.52, 29.38], [4.11, 0.74, 29.36], [3.47, 3.94, 28.98], [3.4, 5.29, 28.95], [0.68, 7.12, 28.4], [3.19, 8.7, 28.59], [2.74, 13.32, 28.42], [0.99, 15.93, 28.6], [2.41, 3.09, 28.46], [3.52, 14.47, 28.38], [2.47, 5.88, 28.06], [4.42, 10.61, 27.95], [0.85, 12.31, 27.61], [4.04, 1.32, 28.14], [4.15, 9.23, 27.84], [1.47, 5.11, 27.38], [2.09, 12.86, 27.26], [3.0, 2.03, 27.67], [1.48, 3.76, 27.58], [-0.24, 8.38, 27.06], [0.86, 0.26, 27.45], [0.35, 11.07, 27.26], [3.48, 15.35, 27.32], [5.1, 1.24, 27.24], [0.49, 5.71, 26.7], [3.39, 6.81, 26.62], [0.82, 8.79, 26.11], [0.93, 10.32, 26.32], [2.74, 12.97, 26.11], [0.17, 2.97, 26.52], [1.51, 16.24, 26.29], [2.79, 15.73, 26.18], [2.14, 8.2, 26.25]], "largest_force_eV_per_A": 0.04}, "notes_on_the_results": {"warnings": ["LiB₃O₅'s bare levels, and so the dipole, are those of its partly filled plane, and may be far from a real surface's. So may the line-up, where the crystals hardly bond.", "The joined cell has rearranged, moving an atom of O in LiB₃O₅ by 1.6 Å, and another search could end elsewhere.", "The crystals have begun to react or mix, and the values include that. These atoms have lost at least half of their shortest bonds to their own crystal, and are bonded to the other: 1 O of LiB₃O₅ (from B to Ge).", "Alone, the slab of LiB₃O₅ has rearranged, moving an atom of Li by 1.3 Å. Its bare levels are that slab's, and the work is measured against it."]}, "run_times": ["structure search with the learned potential PET-MAD and D3 (324 atoms): 3,186 s on 16 vCPUs (AMD EPYC).", "r²SCAN+rVV10 potentials and edges of a bulk crystal in our DFT code, 2 runs (16 to 36 atoms): 8 to 10 s each on 16 vCPUs (AMD EPYC).", "HSE06 band edges of a bulk crystal in our DFT code (16 atoms): 16 s on 16 vCPUs (AMD EPYC).", "HSE06 band edges of a bulk crystal in our DFT code (36 atoms): 11 s on 60 vCPUs (AMD EPYC).", "r²SCAN+rVV10 relaxation of a slab in our DFT code, 5 runs (144 to 324 atoms): 155 to 3,346 s each on 16 vCPUs (AMD EPYC).", "r²SCAN+rVV10 single point of a slab in our DFT code, 5 runs (144 to 324 atoms): 85 to 405 s each on 16 vCPUs (AMD EPYC, Intel Xeon)."]}